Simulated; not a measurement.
{"series": "Selective deposition: each precursor on a layer of BuPO₃H₂ [butylphosphonic acid] on Si(100)-(2×1), with one H on each dimer atom", "what_changes": "the precursor", "about": "These values are gathered from the members' own records, and the series may have further members that aren't given here. A pair of members is compared in the methods that have both. The methods disagree on it if two put it in opposite orders, each by more than any stated margin, and it's otherwise too close to tell if one is within that margin. Signs are counted likewise. A percentage is null where the mean size is within the margin. Agreement between methods doesn't show that they're right.", "quantities": [{"quantity": "the whole precursor's adsorption energy on the full layer, in eV", "methods_and_checks": ["Plane-wave PAW DFT on slabs in the DFT code. Learned potentials proposed the structures, r²SCAN+rVV10 converged them, and any other method is a single point on those. Energies have no zero-point terms. Each member has the fastest of its searched reactions, by transition-state theory at 250 °C and 10 Pa, so the sort can change along the series. A product can fall back until its by-product leaves, or until a further step uses it up, which is assumed to take a second. An H atom that splits off an arriving molecule on a metal is assumed not to return. The layer is one packing in a small periodic cell, on an ideal slab, and a missing molecule repeats in every cell. A real layer has a range of gaps, and boundaries and dirt, and can spread aside to make room. A co-reactant can also change it, as by hydrolysing a silane's remaining ligands. So these numbers don't say whether a real film grows. No barrier in a layer has been checked against a measurement. Forty cases on layers were searched again, from another seed and with twice the effort. In r²SCAN+rVV10, 76 bound states moved by 0.06 eV on average (5% of the binding), and three were lower by 0.2 to 0.9 eV. 126 reactions' tops moved by 0.15 eV (13% of their mean distance from the gas's level): 12 were lower by 0.2 to 1.3 eV, and 14 higher by 0.2 to 1.0. So the fastest rate at 250 °C moved over a hundredfold on 17 of 75 faces. Both searches share their potentials and their rules for sites, and can miss the same path. These are calculated steps on ideal slabs, and no forecast of whether or where a film grows, even where the methods agree. A rule that we built on such steps called 22 of 50 published cases of selective deposition rightly (44%), where always saying “no selectivity” gets 25. Our H-terminated Si(100) is taken to keep all its H, but a dimer's loss of H₂ costs only 2.2 eV on average in r²SCAN+rVV10. So a hot face has some bare dimers, whose reactions are left out, and can outweigh those that are given."], "members": [{"member": "HfCl₄ [hafnium tetrachloride]", "r²SCAN+rVV10": -0.43, "rev-vdW-DF2": -0.37, "optB88-vdW": -0.57, "HSE06-D3(BJ)": -0.47, "ωB97M-V": -0.51}, {"member": "MoCl₅ [molybdenum pentachloride]", "r²SCAN+rVV10": -0.64, "rev-vdW-DF2": -0.58, "optB88-vdW": -0.82, "HSE06-D3(BJ)": -0.58}, {"member": "MoO₂Cl₂ [dichlorodioxomolybdenum]", "r²SCAN+rVV10": -0.35, "rev-vdW-DF2": -0.28, "optB88-vdW": -0.45, "HSE06-D3(BJ)": -0.39}]}, {"quantity": "the energy of the fastest reaction's top on the full layer, from the reactants, in eV", "methods_and_checks": ["Plane-wave PAW DFT on slabs in the DFT code. Learned potentials proposed the structures, r²SCAN+rVV10 converged them, and any other method is a single point on those. Energies have no zero-point terms. Each member has the fastest of its searched reactions, by transition-state theory at 250 °C and 10 Pa, so the sort can change along the series. A product can fall back until its by-product leaves, or until a further step uses it up, which is assumed to take a second. An H atom that splits off an arriving molecule on a metal is assumed not to return. The layer is one packing in a small periodic cell, on an ideal slab, and a missing molecule repeats in every cell. A real layer has a range of gaps, and boundaries and dirt, and can spread aside to make room. A co-reactant can also change it, as by hydrolysing a silane's remaining ligands. So these numbers don't say whether a real film grows. No barrier in a layer has been checked against a measurement. Forty cases on layers were searched again, from another seed and with twice the effort. In r²SCAN+rVV10, 76 bound states moved by 0.06 eV on average (5% of the binding), and three were lower by 0.2 to 0.9 eV. 126 reactions' tops moved by 0.15 eV (13% of their mean distance from the gas's level): 12 were lower by 0.2 to 1.3 eV, and 14 higher by 0.2 to 1.0. So the fastest rate at 250 °C moved over a hundredfold on 17 of 75 faces. Both searches share their potentials and their rules for sites, and can miss the same path. These are calculated steps on ideal slabs, and no forecast of whether or where a film grows, even where the methods agree. A rule that we built on such steps called 22 of 50 published cases of selective deposition rightly (44%), where always saying “no selectivity” gets 25. Our H-terminated Si(100) is taken to keep all its H, but a dimer's loss of H₂ costs only 2.2 eV on average in r²SCAN+rVV10. So a hot face has some bare dimers, whose reactions are left out, and can outweigh those that are given."], "members": [{"member": "HfCl₄ [hafnium tetrachloride]", "note": "Si–H* + HfCl₄ → Si–Cl* + HfHCl₃. Its top is a constrained structure, and no saddle. Its products apart lie higher still.", "r²SCAN+rVV10": 1.33, "rev-vdW-DF2": 1.64, "optB88-vdW": 1.43, "HSE06-D3(BJ)": 1.34, "ωB97M-V": 0.88}, {"member": "MoCl₅ [molybdenum pentachloride]", "note": "[C₄H₉O₃P]H* + MoCl₅ → [C₄H₉O₃P]MoCl₄* + HCl, where the inhibitor's group is in square brackets. Its top is a constrained structure, and no saddle. The path was still rising at its top, so the true one may be higher, unless that rise was only the springs' strain. Somewhere on its path other bonds changed too, or an inhibitor was pushed up.", "r²SCAN+rVV10": 1.58, "rev-vdW-DF2": 2.18, "optB88-vdW": 1.86, "HSE06-D3(BJ)": 1.68}, {"member": "MoO₂Cl₂ [dichlorodioxomolybdenum]", "note": "[C₄H₉O₃P]H* + MoO₂Cl₂ → [C₄H₉O₃P]MoO₂Cl* + HCl, where the inhibitor's group is in square brackets. Its top is a constrained structure, and no saddle. Its products apart lie higher still.", "r²SCAN+rVV10": 0.93, "rev-vdW-DF2": 1.17, "optB88-vdW": 0.9, "HSE06-D3(BJ)": 1.03}]}, {"quantity": "the whole precursor's adsorption energy on the layer with one molecule missing, in eV", "methods_and_checks": ["Plane-wave PAW DFT on slabs in the DFT code. Learned potentials proposed the structures, r²SCAN+rVV10 converged them, and any other method is a single point on those. Energies have no zero-point terms. Each member has the fastest of its searched reactions, by transition-state theory at 250 °C and 10 Pa, so the sort can change along the series. A product can fall back until its by-product leaves, or until a further step uses it up, which is assumed to take a second. An H atom that splits off an arriving molecule on a metal is assumed not to return. The layer is one packing in a small periodic cell, on an ideal slab, and a missing molecule repeats in every cell. A real layer has a range of gaps, and boundaries and dirt, and can spread aside to make room. A co-reactant can also change it, as by hydrolysing a silane's remaining ligands. So these numbers don't say whether a real film grows. No barrier in a layer has been checked against a measurement. Forty cases on layers were searched again, from another seed and with twice the effort. In r²SCAN+rVV10, 76 bound states moved by 0.06 eV on average (5% of the binding), and three were lower by 0.2 to 0.9 eV. 126 reactions' tops moved by 0.15 eV (13% of their mean distance from the gas's level): 12 were lower by 0.2 to 1.3 eV, and 14 higher by 0.2 to 1.0. So the fastest rate at 250 °C moved over a hundredfold on 17 of 75 faces. Both searches share their potentials and their rules for sites, and can miss the same path. These are calculated steps on ideal slabs, and no forecast of whether or where a film grows, even where the methods agree. A rule that we built on such steps called 22 of 50 published cases of selective deposition rightly (44%), where always saying “no selectivity” gets 25. Our H-terminated Si(100) is taken to keep all its H, but a dimer's loss of H₂ costs only 2.2 eV on average in r²SCAN+rVV10. So a hot face has some bare dimers, whose reactions are left out, and can outweigh those that are given."], "members": [{"member": "HfCl₄ [hafnium tetrachloride]", "r²SCAN+rVV10": -1.07, "rev-vdW-DF2": -0.81, "optB88-vdW": -1.16, "HSE06-D3(BJ)": -1.14, "ωB97M-V": -1.42}, {"member": "MoCl₅ [molybdenum pentachloride]", "r²SCAN+rVV10": -0.68, "rev-vdW-DF2": -0.64, "optB88-vdW": -0.88, "HSE06-D3(BJ)": -0.66}, {"member": "MoO₂Cl₂ [dichlorodioxomolybdenum]", "r²SCAN+rVV10": -0.95, "rev-vdW-DF2": -0.7, "optB88-vdW": -0.98, "HSE06-D3(BJ)": -0.97}]}, {"quantity": "the energy of the fastest reaction's top on the layer with one molecule missing, from the reactants, in eV", "methods_and_checks": ["Plane-wave PAW DFT on slabs in the DFT code. Learned potentials proposed the structures, r²SCAN+rVV10 converged them, and any other method is a single point on those. Energies have no zero-point terms. Each member has the fastest of its searched reactions, by transition-state theory at 250 °C and 10 Pa, so the sort can change along the series. A product can fall back until its by-product leaves, or until a further step uses it up, which is assumed to take a second. An H atom that splits off an arriving molecule on a metal is assumed not to return. The layer is one packing in a small periodic cell, on an ideal slab, and a missing molecule repeats in every cell. A real layer has a range of gaps, and boundaries and dirt, and can spread aside to make room. A co-reactant can also change it, as by hydrolysing a silane's remaining ligands. So these numbers don't say whether a real film grows. No barrier in a layer has been checked against a measurement. Forty cases on layers were searched again, from another seed and with twice the effort. In r²SCAN+rVV10, 76 bound states moved by 0.06 eV on average (5% of the binding), and three were lower by 0.2 to 0.9 eV. 126 reactions' tops moved by 0.15 eV (13% of their mean distance from the gas's level): 12 were lower by 0.2 to 1.3 eV, and 14 higher by 0.2 to 1.0. So the fastest rate at 250 °C moved over a hundredfold on 17 of 75 faces. Both searches share their potentials and their rules for sites, and can miss the same path. These are calculated steps on ideal slabs, and no forecast of whether or where a film grows, even where the methods agree. A rule that we built on such steps called 22 of 50 published cases of selective deposition rightly (44%), where always saying “no selectivity” gets 25. Our H-terminated Si(100) is taken to keep all its H, but a dimer's loss of H₂ costs only 2.2 eV on average in r²SCAN+rVV10. So a hot face has some bare dimers, whose reactions are left out, and can outweigh those that are given."], "members": [{"member": "HfCl₄ [hafnium tetrachloride]", "note": "[C₄H₉O₃P]H* + HfCl₄ → [C₄H₉O₃P]HfCl₃* + HCl, where the inhibitor's group is in square brackets. Its top is a constrained structure, and no saddle. Its products apart lie higher still.", "r²SCAN+rVV10": 0.02, "rev-vdW-DF2": 0.25, "optB88-vdW": -0.06, "HSE06-D3(BJ)": 0.09, "ωB97M-V": -0.21}, {"member": "MoCl₅ [molybdenum pentachloride]", "note": "[C₄H₉O₃P]H* + MoCl₅ → [C₄H₉O₃P]MoCl₄* + HCl, where the inhibitor's group is in square brackets. Its top is a constrained structure, and no saddle. The path was still rising at its top, so the true one may be higher, unless that rise was only the springs' strain.", "r²SCAN+rVV10": 0.05, "rev-vdW-DF2": 0.27, "optB88-vdW": -0.07, "HSE06-D3(BJ)": 0.27}, {"member": "MoO₂Cl₂ [dichlorodioxomolybdenum]", "note": "Si–H* + MoO₂Cl₂ → Si–Cl* + MoHO₂Cl. Its top is a constrained structure, and no saddle.", "r²SCAN+rVV10": 0.55, "rev-vdW-DF2": 0.88, "optB88-vdW": 0.66, "HSE06-D3(BJ)": 0.44}]}]}